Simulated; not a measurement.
{"property": "nucleation of a metal on a surface: a small cluster, flat against heaped", "metal": "Mg", "atoms": 5, "substrate": "bare cubic TaN(100), distorted", "series": ["Mg clusters on bare cubic TaN(100), distorted, by the number of atoms", "Clusters of 5 atoms on bare cubic TaN(100), distorted, by the metal", "Clusters of 5 Mg atoms, by the substrate"], "slab": "The slab was cut from the bulk crystal, with 3 atomic layers. The lowest is held at the bulk's places. Its cell has 96 atoms. Real cubic TaN has vacancies. This perfect, thin slab distorts, which in r²SCAN+rVV10 lifts one top N in four and lowers the energy by about 0.17 eV for each top Ta. That pattern is this cell's, not a measured one, and another functional or an adsorbate can change it. ", "method": "Plane-wave PAW DFT, with a dipole correction, a 3×3 k-mesh and 0.15 eV of Gaussian smearing, from which the energies are extrapolated to none. PBEsol (cutoff 510 eV) chose the structures. r²SCAN+rVV10 (510 eV) and RPBE (510 eV) relaxed those again wherever they give a value, with no wider search. All are on r²SCAN+rVV10's lattice. In the DFT code each final energy had a search for lower electronic states with collinear spins, which doesn't try every magnetic order. There is no spin–orbit, zero-point or thermal term, and no vibrations were calculated. The free atom is in each method's lowest state, which needn't be the real atom's.", "search": "The learned potentials PET-MAD-S v1.6.0 and PET-OMat-S v1.0.0 (with D3) and a third one relaxed 470 random, grown and altered starts, and any that split or came within 4.3 Å of its periodic image was dropped. PBEsol at 450 eV on a 2×2 k-mesh shifted off Γ began to relax 22 of their low structures, and went on with 5, of which 2 had the full settings. A potential also chose some of the relaxations' steps, but every structure here ends on DFT's own forces (at most 0.06 eV/Å, or 0.08 in the other relaxed methods).", "definitions": "A cluster is heaped if an atom sits on top of others, or stands over 1.2 Å above one and clearly further from the slab, so an upright one counts. Any other is called flat, and can be tilted, puckered or even three-dimensional. Either may be a saddle. One under which a bond of the slab has parted counts apart, as reacted. Reactions, alloying and defects weren't searched for. But for their difference, the energies are of the lower of flat and heaped, and a positive binding is a gain.", "known_errors": "This method missed our own marks against measurements. In r²SCAN+rVV10, dimers' binding on metals had a median error of 47% (0.09 eV; always guessing the measured median gives 34%), too strong in 6 of 14, with the right sign in 10 of 11 changes over 0.1 eV. Lone atoms' binding, nearly all on metals, had a median error of 26% (0.53 eV; always guessing the measured median gives 15%), too strong in 21 of 26, with the right sign in 48 of 62 changes over 0.1 eV. Whether the flat cluster of six is the lower gave the observed wetting in 50 of 59 pairs, and wrongly said 'wets' in 9 and 'does not wet' in 0, while guessing that metals alone are wetted gets 50. No nitride, silica or passivated face was among these. A search of twice the effort from another seed, on 25 random pairs of this sort, ended over 0.1 eV lower for 8 of 129 structures and as much higher for 1 (by at most 1.2 eV, or 11% of that one's binding against free atoms). It found 6 forms that the first hadn't, and missed 3. With a denser mesh (and a metal one layer thicker) or a wider sheet, the binding per atom of 12 clusters of four against free atoms moved by at most 0.09 eV (2%). Heaped less flat moved by at most 0.11 eV (10% of its mean size), but for one case whose new search missed the lowest heap, by 2.0 eV.", "doubts": ["Some of these results are doubtful; see the notes after them."], "energies_eV": {"heaped less flat, for the whole cluster (positive if flat is lower)": {"PBEsol": 0.64, "r²SCAN+rVV10": 0.7, "RPBE": 0.33}, "binding per atom, against lone adatoms": {"PBEsol": 0.44, "r²SCAN+rVV10": 0.43, "RPBE": 0.4}, "binding of the last atom, against a lone adatom": {"PBEsol": 0.58, "r²SCAN+rVV10": 0.58, "RPBE": 0.56}, "energy per atom over the bulk metal": {"PBEsol": 0.04, "r²SCAN+rVV10": 0.05, "RPBE": 0.25}, "binding per atom, against free atoms": {"PBEsol": 1.68, "r²SCAN+rVV10": 1.76, "RPBE": 1.08}, "binding against two clusters, of 3 and 2 atoms": {"PBEsol": 0.47, "r²SCAN+rVV10": 0.36, "RPBE": 0.38}}, "agreement_on_the_sign": {"heaped less flat, for the whole cluster (positive if flat is lower)": "all 3 methods agree", "binding per atom, against lone adatoms": "all 3 methods agree"}, "structures_in_PBEsol": {"surface_cell_ang": [[12.41, 0.0], [0.0, 12.41]], "flat": {"shape": "planar", "raised_atoms": 0, "distances_between_neighbours_ang": [3.03, 3.04, 3.1, 3.17, 3.17], "each_atom's_nearest_in_the_slab_ang": ["N 2.16", "N 2.16", "N 2.16", "N 2.17", "N 2.15"], "heights_over_the_clean_slab's_highest_atom_but_H_ang": [1.83, 1.91, 1.84, 1.91, 1.83], "largest_move_of_a_slab_atom_but_H_ang": 0.33, "atoms'_Hirshfeld_moments_muB": [0.0, 0.0, 0.0, 0.0, 0.0], "moment_of_the_cell_muB": 0.0, "work_function_eV": 3.53, "binding_within_the_cluster_lifted_off_and_frozen_eV": 1.02, "binding_of_that_frozen_cluster_to_the_slab_eV": 7.37, "distance_to_its_periodic_image_ang": 6.2, "atoms_from_its_middle_ang": ["Mg -2.51 1.24 -0.03", "Mg 0.59 -1.90 0.05", "Mg -2.44 -1.86 -0.02", "Mg 0.66 1.26 0.04", "Mg 3.70 1.26 -0.04"], "nearest_slab_atoms_ang": ["N 3.71 1.24 -2.19", "N -2.52 1.25 -2.19", "N -2.47 -1.89 -2.18", "N 0.54 -1.92 -2.11", "N 0.73 1.25 -2.12", "Ta 2.15 -0.47 -2.19", "Ta -4.13 -0.40 -2.18", "Ta -0.86 -0.23 -2.23", "Ta -0.88 2.78 -2.20", "Ta 5.36 2.79 -2.21", "Ta 2.15 -3.42 -2.22", "Ta 5.35 -0.31 -2.21", "Ta 2.14 2.91 -2.20", "Ta -0.92 -3.54 -2.21", "Ta -4.10 2.87 -2.22", "Ta -4.14 -3.40 -2.21"]}, "heaped": {"shape": "three-dimensional", "raised_atoms": 1, "distances_between_neighbours_ang": [3.02, 3.02, 3.05, 3.07, 3.07, 3.09, 3.11, 3.16], "each_atom's_nearest_in_the_slab_ang": ["N 2.18", "Ta 4.35", "N 2.17", "N 2.18", "N 2.18"], "heights_over_the_clean_slab's_highest_atom_but_H_ang": [1.94, 4.01, 1.86, 1.87, 1.92], "largest_move_of_a_slab_atom_but_H_ang": 0.25, "atoms'_Hirshfeld_moments_muB": [0.0, 0.0, 0.0, 0.0, 0.0], "moment_of_the_cell_muB": 0.0, "work_function_eV": 3.62, "binding_within_the_cluster_lifted_off_and_frozen_eV": 1.73, "binding_of_that_frozen_cluster_to_the_slab_eV": 6.01, "distance_to_its_periodic_image_ang": 9.2, "atoms_from_its_middle_ang": ["Mg 1.59 1.53 -0.38", "Mg -0.04 0.05 1.69", "Mg -1.52 -1.56 -0.46", "Mg -1.57 1.54 -0.45", "Mg 1.53 -1.56 -0.40"], "nearest_slab_atoms_ang": ["N -1.53 -1.59 -2.63", "N -1.61 1.55 -2.63", "N 1.51 -1.59 -2.58", "N 1.66 1.53 -2.55", "Ta 0.04 0.07 -2.66", "Ta 0.06 3.05 -2.66", "Ta -3.21 -0.10 -2.67", "Ta 3.14 -0.11 -2.67", "Ta -3.19 -3.10 -2.67", "Ta 3.09 -3.13 -2.68", "Ta 0.04 -3.25 -2.67", "Ta -3.18 3.16 -2.68", "Ta 3.09 3.16 -2.68"]}}, "lone_adatom": {"binding_against_the_free_atom_eV": {"PBEsol": 1.24, "r²SCAN+rVV10": 1.33, "RPBE": 0.68}, "in_PBEsol": {"each_atom's_nearest_in_the_slab_ang": ["N 2.14"], "heights_over_the_clean_slab's_highest_atom_but_H_ang": [1.79], "largest_move_of_a_slab_atom_but_H_ang": 0.14, "bader_charge_e": 0.72, "atoms'_Hirshfeld_moments_muB": [0.0], "moment_of_the_cell_muB": 0.0, "work_function_eV": 3.53}}, "free_atom's_unpaired_electrons": {"PBEsol": 0.0, "r²SCAN+rVV10": 0.0, "RPBE": 0.0}, "bulk_metal_cohesive_energy_eV": {"PBEsol": 1.72, "r²SCAN+rVV10": 1.82, "RPBE": 1.33}, "clean_slab_in_PBEsol": {"work_function_eV": 3.39}, "other_runs": "Those of the lone adatom, the clean slab and the other references are in this pair's record of two atoms, and each smaller cluster's in its own.", "notes_on_the_results": {"doubts": ["With 4 and 5 Mg a learned potential gave a lower structure that came too near its periodic image, such as an endless chain, so a larger cell may hold a lower and longer shape.", "The program questioned the state or energy of the flat cluster of 4 in r²SCAN+rVV10 (unconfirmed_state).", "The clean slab is magnetic in r²SCAN+rVV10, which may be an artefact, and the energies there include whatever of that magnetism the metal quenches."]}, "run_times": ["relaxations with a learned potential, and not DFT, 4 runs (101 atoms): 1 to 21 s each on one shared H100.", "search for a cluster's structures on the learned potential PET-MAD-S v1.6.0 (101 atoms): 435 s on 8 vCPUs (AMD EPYC).", "search for a cluster's structures on the learned potential PET-OMat-S v1.0.0 (101 atoms): 341 s on 8 vCPUs (AMD EPYC).", "PBEsol points of a first look at a cluster, in the DFT code, 6 runs (101 atoms): 125 to 231 s each on 8 vCPUs (AMD EPYC, AMD EPYC 9755).", "PBEsol points of a first look at a cluster (first steps chosen on PET-MAD-S v1.6.0, corrected to them), in the DFT code, 8 runs (101 atoms): 133 to 500 s each on 8 vCPUs (AMD EPYC, AMD EPYC 9755, Intel Xeon).", "PBEsol points of a first look at a cluster (first steps chosen on PET-OMat-S v1.0.0, corrected to them), in the DFT code, 8 runs (101 atoms): 148 to 664 s each on 8 vCPUs (AMD EPYC, AMD EPYC 9755, Intel Xeon).", "PBEsol points that relax a cluster, in the DFT code (101 atoms): 361 s on 8 vCPUs (AMD EPYC 9755).", "PBEsol points that relax a cluster (first steps chosen on PET-OMat-S v1.0.0, corrected to them), in the DFT code, 2 runs (101 atoms): 100 to 213 s each on 8 vCPUs (AMD EPYC 9755).", "PBEsol points that relax a cluster (first steps chosen on PET-MAD-S v1.6.0, corrected to them), in the DFT code, 2 runs (101 atoms): 292 to 1,013 s each on 8 vCPUs (AMD EPYC 9755).", "PBEsol points that relax a cluster, with the search for lower states, in the DFT code (101 atoms): 845 s on 32 vCPUs (Intel Xeon).", "PBEsol points that relax a cluster, with the search for lower states (first steps chosen on PET-OMat-S v1.0.0, corrected to them), in the DFT code (101 atoms): 876 s on 32 vCPUs (AMD EPYC 9755).", "r²SCAN+rVV10 points that relax a cluster, with the search for lower states, in the DFT code, 2 runs (101 atoms): 1,881 to 6,465 s each on 32 vCPUs (AMD EPYC).", "RPBE points that relax a cluster, with the search for lower states, in the DFT code (101 atoms): 1,237 s on 32 vCPUs (AMD EPYC).", "PBEsol single points of a cluster lifted off its slab, with the search for lower states, in the DFT code, 2 runs (5 atoms): 50 to 263 s each on 8 vCPUs (Intel Xeon).", "r²SCAN+rVV10 points that relax a cluster, with the search for lower states (first steps chosen on PET-OMat-S v1.0.0, corrected to them), in the DFT code (101 atoms): 6,277 s on 32 vCPUs (Intel Xeon).", "RPBE points that relax a cluster, with the search for lower states (first steps chosen on PET-OMat-S v1.0.0, corrected to them), in the DFT code (101 atoms): 3,510 s on 32 vCPUs (Intel Xeon)."]}